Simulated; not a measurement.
{"series": "The size of Na on a site of Zn in crystals with a gap, at the charge -1", "what_changes": "the host", "about": "These values are gathered from the members' own records, and the series may have further members that aren't given here. A pair of members is compared in the methods that have both. The methods disagree on it if two put it in opposite orders, each by more than any stated margin, and it's otherwise too close to tell if one is within that margin. Signs are counted likewise. A percentage is null where the mean size is within the margin. Agreement between methods doesn't show that they're right.", "quantities": [{"quantity": "the relaxation volume with the Fermi level tied to the valence band's edge, in Å³", "methods_and_checks": ["Plane-wave PAW DFT, from supercells' stresses, with each method on its own lattice. Against measurements, and as a share of their mean size, HSE06 missed the volumes of 12 dopants in Si, Ge, GaAs and diamond by 20% on average, the pressure shifts of 16 levels in Si, Ge, GaAs and InP by 19%, and the traceless dipoles of 6 defects in Si and diamond by 26%, with every clear sign right. Most of those levels' shifts are largely the band's own. No other host was checked, and so no oxide or nitride."], "members": [{"member": "wurtzite ZnO", "HSE06": 4.9, "DD-r²SCAN": 4.5, "r²SCAN": 4.1}, {"member": "zinc-blende ZnS", "HSE06": 11.6, "DD-r²SCAN": 11.2, "r²SCAN": 11.2}], "agreement": {"margin": 0.7, "all methods": {"on_each_member's_sign": {"agree": 2, "disagree": 0}, "on_each_pair's_order": {"agree": 1, "disagree": 0}}, "DD-r²SCAN against HSE06": {"on_each_member's_sign": {"agree": 2, "disagree": 0}, "on_each_pair's_order": {"agree": 1, "disagree": 0}, "mean_difference": -0.4, "mean_absolute_difference_as_percent_of_the_mean_size": 4.8, "mean_absolute_difference_in_changes_between_members_as_percent_of_their_mean_size": 0.0}, "r²SCAN against HSE06": {"on_each_member's_sign": {"agree": 2, "disagree": 0}, "on_each_pair's_order": {"agree": 1, "disagree": 0}, "mean_difference": -0.6, "mean_absolute_difference_as_percent_of_the_mean_size": 7.3, "mean_absolute_difference_in_changes_between_members_as_percent_of_their_mean_size": 6.0}}}]}